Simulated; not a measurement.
{"material": "I4/mmm WSi₂(001) on P-4m2 InGaAs₂(100) [zincblende (110)]", "family": "metals on semiconductors and insulators", "design": {"substrate": "InGaAs2", "film": "WSi2", "fit": 1}, "method": "One abrupt interface between two stoichiometric slabs in vacuum, at 0 K, with the film strained to the substrate. Indices are on the axes of each space group's standard setting. Each crystal was relaxed beforehand in r²SCAN+rVV10 in VASP. The learned potential PET-MAD ranked its faces and endings, and with D3 chose the arrangement, and but for magnetic metals and some other magnets set the film's thinning and inner displacements and each slab's far face, which DFT holds as they are. r²SCAN+rVV10 in our DFT code (PAW, 480 eV, dipole correction) relaxed up to 6 Å on each side of the interface, and the same atoms of each slab alone, for up to three pairs of endings. The values are those of the pair with the highest work of separation less the cost of its two cuts, which is the potential's less what the bare slabs gain in DFT. Band edges are those of the unstrained bulk crystals in HSE06, plus any spin–orbit shift from r²SCAN in VASP, lined up by the atoms' potentials in each slab's middle, and followed to the interface along any field there.", "check_against_measurements": {"summary": "The barriers were compared with published measurements on 249 pairs, whatever face was measured and with a pair's two barriers related by its measured gap, and were 0.45 eV off for electrons and 0.53 for holes (root mean square), with the largest misses on wide gaps. Their differences between two substrates under one metal beat predicting none, though for electrons only narrowly without the gaps of over 5 eV, but those between two metals on one substrate didn't: they were 0.44 eV off against 0.38, though 70% of those measured at 0.2 eV or more had the right sign. The works were compared with those of 62 pairs, mostly from liquid drops on ceramics or glass and then raised by 28% (the median by which the solid metals' calculated surface energies exceed their liquids' measured surface tensions), and were 0.76 J/m² too high on average, most of all on nitrides, SiC and diamond, and their differences were worse than predicting none (1.04 against 0.54 J/m²). The dipole is unchecked. Where two metals' barriers were calculated to differ by 0.65 eV or more, the measured difference was typically a third of that, so a ranking of metals is the calculation's, and may not hold in real contacts. The 25 electron barriers that were calculated at 0.6 eV or less, with 1.5 eV or more for holes, were 0.5 eV too low on average. About a fifth of the library was added after this comparison: most of its magnets, ordered alloys and semimetals, every crystal of over 24 atoms, and those with Pr, Nd or a noble gas. Eleven electron barriers with those metals, seven of them Cr's, were then 0.77 eV off, or 0.43 without Cr on BN, which was 2.2 eV too low. Three more were stopped unfinished.", "properties": {"electron barrier": {"bar": "missed, with an error in a change of substrate of 0.63 eV, against a bar of 0.40 and 1.31 for predicting no change", "least_change_taken_as_resolved": "0.65 eV"}, "hole barrier": {"bar": "missed, with an error in a change of substrate of 0.80 eV, against a bar of 0.40 and 1.71 for predicting no change", "least_change_taken_as_resolved": "0.8 eV"}}, "failed": {"a barrier's change between two metals on one substrate": "an error of 0.44 eV, against a bar of 0.40 and 0.38 for predicting no change", "work of separation": "an error in a change of 1.04 J/m², against a bar of 0.45 and 0.54 for predicting no change"}}, "known_limit": "Against measurements of liquid metals on crystals with a gap, this method's works of separation did worse than predicting no change. They are those of ideal, clean faces, and can be many times the measured ones, above all on diamond, SiC and nitrides.", "warnings": ["Under this face, InGaAs₂'s ordered cell has planes with unlike shares of In and Ga, where a random alloy's are alike. So its bare levels and the values belong to this ordering and ending, and needn't be the alloy's.", "InGaAs₂ is a small ordered cell, which stands for a crystal whose mixed atoms are usually disordered. Its gap and band edges may differ from a random one's by a few tenths of an eV.", "Nothing tests how far the two crystals would react in time, or whether this interface could be grown. Other faces, endings or oxygen contents can give very different values."], "caution": "Some of these results are doubtful; see the notes after them.", "substrate": {"formula": "InGaAs2", "space_group": "P-4m2", "lattice_lengths_A": [4.129, 4.129, 5.929], "face": "(100)", "cells_in_the_ending": 1, "outer_planes_before_relaxing": "GaAs, InAs at 2.1 Å", "on_the_relaxed_bare_face": "each element's outermost atom lies at a depth of 0.0 Å for As, 0.8 Å for Ga and 2.2 Å for In", "hse06_gap_eV": 0.56, "r2scan_rvv10_gap_without_spin_orbit_coupling_eV": 0.33, "spin_orbit_coupling_included": true, "bare_ionisation_energy_eV": 5.18, "bare_electron_affinity_eV": 4.62}, "film": {"formula": "WSi2", "space_group": "I4/mmm", "lattice_lengths_A": [3.204, 3.204, 7.795], "face": "(001)", "cells_in_the_ending": 1, "outer_planes_before_relaxing": "Si, W at 1.3 Å, Si at 2.6 Å", "on_the_relaxed_bare_face": "each element's outermost atom lies at a depth of 0.0 Å for Si and 1.3 Å for W", "note": "The lattice lengths are the unstrained crystal's, and the bare levels the strained film's.", "bare_work_function_eV": 4.64}, "fit": "12 cells of WSi₂(001) on 5 of InGaAs₂(100), with [1-30] along [02-1], in 122.4 Å² and 228 atoms; the film is strained by +1.9% and −2.5% in the plane and +0.3% along its normal", "values": {"electron_barrier_eV": -0.01, "hole_barrier_eV": 0.57, "work_of_separation_J_per_m2": 1.49, "shortest_distance_across_A": 2.36, "interface_dipole_eV": 0.03}, "standard_errors": {"electron_barrier_eV": 0.2, "hole_barrier_eV": 0.2, "interface_dipole_eV": 0.2}, "definitions": {"electron_barrier_eV": "The substrate's conduction edge less the Fermi level.", "hole_barrier_eV": "The Fermi level less the substrate's valence edge.", "work_of_separation_J_per_m2": "The energy to part the interface into two relaxed slabs, with the film still strained.", "shortest_distance_across_A": "The shortest distance between an atom of the substrate and one of the film.", "interface_dipole_eV": "How far joining raises the film's levels against the substrate's, from where a common vacuum level puts them.", "standard_errors": "Rough allowances for tied endings, a field in a slab, charge in r²SCAN's bands or a semimetal's gap on the k-mesh. They aren't statistical, and leave out the method's own error."}, "search": ["the learned potential PET-MAD, with D3's dispersion, relaxed 32 placings of 2 pairs of endings, and has a work of separation of 1.41 J/m² for this one", "InGaAs₂ ends, before relaxing and in one cell of its face, in GaAs, InAs at 2.1 Å", "WSi₂ ends, before relaxing and in one cell of its face, in Si, W at 1.3 Å, Si at 2.6 Å", "InGaAs₂'s indices are on its ordered cell's axes, and its (100) is the (110) face of its parent zincblende"], "other_endings": ["in the same DFT with InGaAs₂ ending in InAs, GaAs at 2.1 Å, which ranks 0.14 J/m² behind: electron barrier 0.02 eV, hole barrier 0.54 eV, dipole +0.24 eV and work of separation 1.35 J/m², with a bare ionisation energy of 4.94 eV for InGaAs₂ and Si–As nearest across (its joined cell's furthest atom, of As, moved 0.78 Å; less sure, for charge in r²SCAN's own bands)"], "bonding": "shortest distance across 2.36 Å (Si–As, the film's atom first); contacts within 1.17 times their covalent radii and 0.7 Å of both atoms' shortest: Si–As 4.9 per nm² at 2.36–2.46 Å, Si–Ga 4.9 per nm² at 2.37–2.49 Å", "structure": {"cell_A": [[-8.257, 5.929, 0.0], [-4.129, -11.858, 0.0], [0.0, 0.0, 50.4]], "symbols": "In As Ga As In As Ga As In As Ga As In As Ga As In As Ga As In As Ga As In As Ga As In As Ga As In As Ga As In As Ga As In As Ga As In As Ga As In As Ga As In As Ga As In As Ga As In As Ga As In As Ga As In As Ga As In As Ga As In As Ga As In As Ga As In As Ga As In As Ga As In As Ga As In As Ga As In As Ga As In As Ga As In As Ga As In As Ga As In As Ga As Si W Si Si W Si Si W Si Si W Si Si W Si Si W Si Si W Si Si W Si Si W Si Si W Si Si W Si Si W Si Si W Si Si W Si Si W Si Si W Si Si W Si Si W Si Si W Si Si W Si Si W Si Si W Si Si W Si Si W Si Si W Si Si W Si Si W Si Si W Si Si W Si Si W Si Si W Si Si W Si Si W Si Si W Si Si W Si Si W Si", "substrate_atoms": 120, "positions_from_the_learned_potential_A": [[-8.26, -6.35, 8.14], [-6.2, -1.83, 7.5], [-6.19, -2.95, 9.7], [-8.26, -4.32, 9.75], [-8.26, -5.93, 11.84], [-6.19, -1.62, 11.82], [-6.19, -2.96, 13.89], [-8.26, -4.33, 13.89], [-8.26, -5.93, 15.96], [-6.19, -1.6, 15.96], [-6.19, -2.96, 18.02], [-8.26, -4.33, 18.02], [-8.26, -5.93, 20.09], [-6.19, -1.6, 20.09], [-6.19, -2.96, 22.15], [-8.26, -4.33, 22.15], [-8.26, -5.93, 24.21], [-6.19, -1.6, 24.21], [-6.25, -2.9, 26.29], [-8.26, -4.34, 26.34], [-8.19, -5.99, 28.42], [-6.19, -1.31, 28.21], [-6.45, -2.42, 30.32], [-8.25, -4.07, 30.26], [-8.26, -0.42, 8.14], [-6.2, 4.1, 7.5], [-6.19, 2.98, 9.7], [-8.26, 1.6, 9.75], [-8.26, -0.01, 11.84], [-6.19, 4.31, 11.82], [-6.19, 2.96, 13.89], [-8.26, 1.6, 13.89], [-8.26, 0.0, 15.96], [-6.19, 4.33, 15.96], [-6.19, 2.96, 18.02], [-8.26, 1.6, 18.02], [-8.26, 0.0, 20.09], [-6.19, 4.33, 20.09], [-6.19, 2.96, 22.15], [-8.26, 1.6, 22.15], [-8.26, 0.0, 24.21], [-6.19, 4.33, 24.21], [-6.17, 2.95, 26.29], [-8.28, 1.62, 26.31], [-8.35, 0.15, 28.47], [-6.08, 4.18, 28.45], [-5.32, 3.37, 30.69], [-9.29, 1.38, 30.71], [-4.13, -6.35, 8.14], [-2.07, -1.83, 7.5], [-2.06, -2.95, 9.7], [-4.13, -4.32, 9.75], [-4.13, -5.93, 11.84], [-2.06, -1.62, 11.82], [-2.06, -2.96, 13.89], [-4.13, -4.33, 13.89], [-4.13, -5.93, 15.96], [-2.06, -1.6, 15.96], [-2.06, -2.96, 18.02], [-4.13, -4.33, 18.02], [-4.13, -5.93, 20.09], [-2.06, -1.6, 20.09], [-2.06, -2.96, 22.15], [-4.13, -4.33, 22.15], [-4.13, -5.93, 24.21], [-2.06, -1.6, 24.21], [-2.11, -2.99, 26.23], [-4.18, -4.28, 26.24], [-4.18, -5.91, 28.26], [-2.16, -1.75, 28.33], [-2.92, -2.94, 30.36], [-4.85, -4.37, 30.28], [-4.13, -0.42, 8.14], [-6.2, -7.76, 7.5], [-6.19, -8.88, 9.7], [-4.13, 1.6, 9.75], [-4.13, -0.01, 11.84], [-6.19, -7.55, 11.82], [-6.19, -8.89, 13.89], [-4.13, 1.6, 13.89], [-4.13, 0.0, 15.96], [-6.19, -7.53, 15.96], [-6.19, -8.89, 18.02], [-4.13, 1.6, 18.02], [-4.13, 0.0, 20.09], [-6.19, -7.53, 20.09], [-6.19, -8.89, 22.15], [-4.13, 1.6, 22.15], [-4.13, 0.0, 24.21], [-6.19, -7.53, 24.21], [-6.15, -8.95, 26.21], [-4.1, 1.62, 26.24], [-3.99, 0.08, 28.31], [-6.12, -7.59, 28.22], [-5.74, -8.83, 30.28], [-3.54, 1.6, 30.42], [-8.26, 5.51, 8.14], [-10.33, -1.83, 7.5], [-10.32, -2.95, 9.7], [-4.13, -10.25, 9.75], [-8.26, 5.92, 11.84], [-10.32, -1.62, 11.82], [-10.32, -2.96, 13.89], [-4.13, -10.26, 13.89], [0.0, 0.0, 15.96], [-10.32, -1.6, 15.96], [-10.32, -2.96, 18.02], [-4.13, -10.26, 18.02], [0.0, 0.0, 20.09], [-10.32, -1.6, 20.09], [-10.32, -2.96, 22.15], [-4.13, -10.26, 22.15], [0.0, 0.0, 24.21], [-10.32, -1.6, 24.21], [-10.33, -2.98, 26.29], [-4.1, -10.35, 26.34], [-8.25, 5.61, 28.29], [-10.37, -1.56, 28.35], [-10.46, -3.12, 30.22], [-4.02, -10.67, 30.35], [-6.78, -1.04, 42.9], [-4.72, -0.05, 41.61], [-6.78, -1.04, 40.36], [-4.72, -0.05, 39.05], [-6.78, -1.04, 37.76], [-4.72, -0.05, 36.46], [-6.77, -1.06, 35.15], [-4.73, -0.08, 33.9], [-6.75, -1.15, 32.5], [-9.87, -0.05, 42.9], [-7.81, 0.94, 41.61], [-9.88, -0.05, 40.36], [-7.81, 0.94, 39.05], [-9.88, -0.05, 37.76], [-7.8, 0.93, 36.46], [-9.87, -0.06, 35.17], [-7.79, 0.91, 33.92], [-9.87, -0.01, 32.61], [-4.71, -4.99, 42.9], [-2.65, -4.0, 41.61], [-4.72, -4.99, 40.36], [-2.65, -4.0, 39.05], [-4.72, -4.99, 37.76], [-2.65, -4.0, 36.47], [-4.72, -5.0, 35.17], [-2.66, -3.99, 33.95], [-4.72, -5.01, 32.57], [-7.81, -4.0, 42.9], [-5.75, -3.01, 41.61], [-7.81, -4.0, 40.36], [-5.75, -3.01, 39.05], [-7.81, -4.0, 37.76], [-5.75, -3.02, 36.46], [-7.81, -4.01, 35.16], [-5.74, -3.04, 33.9], [-7.87, -4.09, 32.59], [-10.91, -3.01, 42.9], [-8.84, -2.03, 41.61], [-10.91, -3.01, 40.36], [-8.85, -2.03, 39.05], [-10.91, -3.01, 37.76], [-8.84, -2.03, 36.46], [-10.91, -3.01, 35.15], [-8.82, -2.02, 33.9], [-10.86, -2.93, 32.59], [-5.74, -7.95, 42.9], [-3.68, -6.97, 41.61], [-5.75, -7.96, 40.36], [-3.68, -6.97, 39.05], [-5.75, -7.95, 37.76], [-3.68, -6.97, 36.46], [-5.75, -7.94, 35.15], [-3.67, -6.94, 33.88], [-5.72, -7.92, 32.54], [-8.84, -6.96, 42.9], [-6.78, -5.98, 41.61], [-8.84, -6.97, 40.36], [-6.78, -5.98, 39.05], [-8.85, -6.97, 37.76], [-6.78, -5.98, 36.46], [-8.86, -6.96, 35.14], [-6.78, -5.99, 33.88], [-8.8, -6.95, 32.53], [-11.94, -5.98, 42.9], [-9.88, -4.99, 41.61], [-11.94, -5.98, 40.36], [-9.88, -4.99, 39.05], [-11.94, -5.98, 37.76], [-9.88, -4.99, 36.46], [-11.95, -5.98, 35.14], [-9.9, -4.99, 33.91], [-11.96, -5.84, 32.54], [-2.65, 0.94, 42.9], [-4.72, -9.93, 41.61], [-2.65, 0.94, 40.36], [-4.72, -9.93, 39.05], [-2.65, 0.94, 37.76], [-4.72, -9.93, 36.46], [-2.65, 0.93, 35.16], [-4.74, -9.9, 33.91], [-2.75, 0.92, 32.59], [-5.74, 1.93, 42.9], [-7.81, -8.94, 41.61], [-5.75, 1.93, 40.36], [-7.81, -8.94, 39.05], [-5.75, 1.93, 37.76], [-7.82, -8.94, 36.46], [-5.75, 1.93, 35.16], [-7.82, -8.94, 33.94], [-5.76, 1.88, 32.62], [-8.84, 2.92, 42.9], [-6.78, 3.9, 41.61], [-8.84, 2.91, 40.36], [-6.78, 3.9, 39.05], [-8.85, 2.92, 37.76], [-6.78, 3.91, 36.45], [-8.83, 2.92, 35.16], [-6.8, 3.91, 33.84], [-8.86, 2.85, 32.63], [-3.68, -2.02, 42.9], [-1.62, -1.04, 41.61], [-3.68, -2.03, 40.36], [-1.62, -1.04, 39.05], [-3.69, -2.03, 37.76], [-1.62, -1.04, 36.45], [-3.68, -2.03, 35.15], [-1.6, -1.02, 33.86], [-3.61, -2.0, 32.54]], "relaxed_positions_A": [[-8.26, -6.35, 8.14], [-6.2, -1.83, 7.5], [-6.19, -2.95, 9.7], [-8.26, -4.32, 9.75], [-8.26, -5.93, 11.84], [-6.19, -1.62, 11.82], [-6.19, -2.96, 13.89], [-8.26, -4.33, 13.89], [-8.26, -5.93, 15.96], [-6.19, -1.6, 15.96], [-6.19, -2.96, 18.02], [-8.26, -4.33, 18.02], [-8.26, -5.93, 20.09], [-6.19, -1.6, 20.09], [-6.19, -2.96, 22.15], [-8.26, -4.33, 22.15], [-8.26, -5.93, 24.21], [-6.19, -1.6, 24.21], [-6.25, -2.91, 26.29], [-8.26, -4.35, 26.34], [-8.2, -5.99, 28.43], [-6.19, -1.31, 28.2], [-6.42, -2.42, 30.31], [-8.23, -4.06, 30.26], [-8.26, -0.42, 8.14], [-6.2, 4.1, 7.5], [-6.19, 2.98, 9.7], [-8.26, 1.6, 9.75], [-8.26, -0.01, 11.84], [-6.19, 4.31, 11.82], [-6.19, 2.96, 13.89], [-8.26, 1.6, 13.89], [-8.26, 0.0, 15.96], [-6.19, 4.33, 15.96], [-6.19, 2.96, 18.02], [-8.26, 1.6, 18.02], [-8.26, 0.0, 20.09], [-6.19, 4.33, 20.09], [-6.19, 2.96, 22.15], [-8.26, 1.6, 22.15], [-8.26, 0.0, 24.21], [-6.19, 4.33, 24.21], [-6.16, 2.94, 26.27], [-8.28, 1.62, 26.29], [-8.37, 0.14, 28.45], [-6.07, 4.15, 28.43], [-5.36, 3.39, 30.74], [-9.18, 1.36, 30.79], [-4.13, -6.35, 8.14], [-2.07, -1.83, 7.5], [-2.06, -2.95, 9.7], [-4.13, -4.32, 9.75], [-4.13, -5.93, 11.84], [-2.06, -1.62, 11.82], [-2.06, -2.96, 13.89], [-4.13, -4.33, 13.89], [-4.13, -5.93, 15.96], [-2.06, -1.6, 15.96], [-2.06, -2.96, 18.02], [-4.13, -4.33, 18.02], [-4.13, -5.93, 20.09], [-2.06, -1.6, 20.09], [-2.06, -2.96, 22.15], [-4.13, -4.33, 22.15], [-4.13, -5.93, 24.21], [-2.06, -1.6, 24.21], [-2.11, -3.0, 26.22], [-4.19, -4.29, 26.24], [-4.17, -5.93, 28.25], [-2.16, -1.78, 28.32], [-2.89, -2.94, 30.39], [-4.81, -4.41, 30.28], [-4.13, -0.42, 8.14], [-6.2, -7.76, 7.5], [-6.19, -8.88, 9.7], [-4.13, 1.6, 9.75], [-4.13, -0.01, 11.84], [-6.19, -7.55, 11.82], [-6.19, -8.89, 13.89], [-4.13, 1.6, 13.89], [-4.13, 0.0, 15.96], [-6.19, -7.53, 15.96], [-6.19, -8.89, 18.02], [-4.13, 1.6, 18.02], [-4.13, 0.0, 20.09], [-6.19, -7.53, 20.09], [-6.19, -8.89, 22.15], [-4.13, 1.6, 22.15], [-4.13, 0.0, 24.21], [-6.19, -7.53, 24.21], [-6.15, -8.96, 26.21], [-4.09, 1.61, 26.24], [-3.98, 0.08, 28.32], [-6.13, -7.59, 28.21], [-5.72, -8.8, 30.29], [-3.52, 1.6, 30.41], [-8.26, 5.51, 8.14], [-10.33, -1.83, 7.5], [-10.32, -2.95, 9.7], [-4.13, -10.25, 9.75], [-8.26, 5.92, 11.84], [-10.32, -1.62, 11.82], [-10.32, -2.96, 13.89], [-4.13, -10.26, 13.89], [0.0, 0.0, 15.96], [-10.32, -1.6, 15.96], [-10.32, -2.96, 18.02], [-4.13, -10.26, 18.02], [0.0, 0.0, 20.09], [-10.32, -1.6, 20.09], [-10.32, -2.96, 22.15], [-4.13, -10.26, 22.15], [0.0, 0.0, 24.21], [-10.32, -1.6, 24.21], [-10.33, -2.98, 26.29], [-4.11, -10.36, 26.35], [-8.25, 5.59, 28.29], [-10.37, -1.59, 28.35], [-10.46, -3.14, 30.25], [-4.02, -10.71, 30.36], [-6.78, -1.01, 42.93], [-4.72, -0.03, 41.64], [-6.78, -1.02, 40.39], [-4.72, -0.03, 39.09], [-6.78, -1.01, 37.79], [-4.72, -0.03, 36.48], [-6.78, -1.04, 35.16], [-4.76, -0.06, 33.9], [-6.75, -1.22, 32.46], [-9.87, -0.02, 42.93], [-7.81, 0.96, 41.64], [-9.88, -0.03, 40.39], [-7.81, 0.96, 39.09], [-9.88, -0.03, 37.79], [-7.81, 0.96, 36.48], [-9.88, -0.03, 35.2], [-7.82, 0.93, 33.94], [-9.89, -0.05, 32.63], [-4.71, -4.97, 42.93], [-2.65, -3.98, 41.64], [-4.72, -4.97, 40.39], [-2.65, -3.98, 39.09], [-4.72, -4.97, 37.79], [-2.65, -3.97, 36.49], [-4.72, -4.98, 35.19], [-2.67, -3.98, 33.96], [-4.76, -5.03, 32.56], [-7.81, -3.98, 42.93], [-5.75, -2.99, 41.64], [-7.81, -3.98, 40.39], [-5.75, -2.99, 39.09], [-7.81, -3.98, 37.79], [-5.75, -2.99, 36.48], [-7.8, -3.98, 35.18], [-5.74, -3.04, 33.93], [-7.87, -4.06, 32.59], [-10.91, -2.99, 42.93], [-8.84, -2.0, 41.64], [-10.91, -2.99, 40.39], [-8.85, -2.0, 39.09], [-10.91, -2.99, 37.79], [-8.85, -2.0, 36.49], [-10.92, -2.98, 35.17], [-8.81, -2.0, 33.9], [-10.86, -2.85, 32.57], [-5.74, -7.93, 42.93], [-3.68, -6.94, 41.64], [-5.75, -7.93, 40.39], [-3.68, -6.94, 39.09], [-5.75, -7.93, 37.79], [-3.68, -6.94, 36.49], [-5.75, -7.91, 35.17], [-3.68, -6.92, 33.9], [-5.68, -7.83, 32.51], [-8.84, -6.94, 42.93], [-6.78, -5.96, 41.64], [-8.84, -6.94, 40.39], [-6.78, -5.96, 39.09], [-8.85, -6.94, 37.79], [-6.79, -5.96, 36.49], [-8.86, -6.94, 35.16], [-6.77, -5.97, 33.9], [-8.78, -6.91, 32.54], [-11.94, -5.95, 42.93], [-9.88, -4.97, 41.64], [-11.94, -5.96, 40.39], [-9.88, -4.97, 39.09], [-11.94, -5.96, 37.79], [-9.88, -4.97, 36.48], [-11.95, -5.94, 35.17], [-9.89, -4.96, 33.92], [-11.94, -5.77, 32.54], [-2.65, 0.96, 42.93], [-4.72, -9.91, 41.64], [-2.65, 0.96, 40.39], [-4.72, -9.91, 39.09], [-2.65, 0.96, 37.79], [-4.72, -9.9, 36.48], [-2.65, 0.96, 35.17], [-4.73, -9.87, 33.95], [-2.78, 0.89, 32.57], [-5.74, 1.95, 42.93], [-7.81, -8.92, 41.64], [-5.75, 1.95, 40.39], [-7.81, -8.92, 39.09], [-5.75, 1.95, 37.79], [-7.82, -8.92, 36.48], [-5.74, 1.97, 35.17], [-7.79, -8.92, 33.95], [-5.77, 1.93, 32.66], [-8.84, 2.94, 42.93], [-6.78, 3.93, 41.64], [-8.84, 2.94, 40.39], [-6.78, 3.93, 39.09], [-8.85, 2.94, 37.79], [-6.78, 3.93, 36.47], [-8.84, 2.93, 35.19], [-6.8, 3.96, 33.9], [-8.86, 2.89, 32.68], [-3.68, -2.0, 42.93], [-1.62, -1.01, 41.64], [-3.68, -2.0, 40.39], [-1.62, -1.02, 39.09], [-3.69, -2.0, 37.79], [-1.62, -1.01, 36.47], [-3.69, -2.0, 35.16], [-1.59, -0.99, 33.84], [-3.62, -1.92, 32.52]], "largest_force_eV_per_A": 0.074}, "notes_on_the_results": {"warnings": ["The Fermi level has reached r²SCAN's own conduction band, whose carriers hold it back, so the barriers are less sure. The edges are read just behind the relaxed atoms.", "A negative barrier's size isn't reliable, since the edges were corrected after the charge had settled, and the k-mesh misses the band's extremum. It means that there is little or no barrier, and that the other is about the gap."]}, "run_times": ["structure search with the learned potential PET-MAD and D3 (228 atoms): 264 s on 16 vCPUs (Intel Xeon).", "r²SCAN+rVV10 potentials and edges of a bulk crystal in our DFT code (4 atoms): 6 s on 16 vCPUs (AMD EPYC).", "HSE06 band edges of a bulk crystal in our DFT code (4 atoms): 7 s on 16 vCPUs (AMD EPYC).", "r²SCAN+rVV10 relaxation of a slab in our DFT code, 5 runs (108 to 228 atoms): 134 to 1,779 s each on 16 vCPUs (AMD EPYC, Intel Xeon).", "r²SCAN+rVV10 single point of a slab in our DFT code, 2 runs (228 atoms): 567 to 670 s each on 60 vCPUs (AMD EPYC, Intel Xeon).", "r²SCAN+rVV10 single point of a slab in our DFT code, 3 runs (108 to 120 atoms): 137 to 407 s each on 16 vCPUs (Intel Xeon)."]}